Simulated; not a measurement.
{"formula": "KCe2S6", "space_group": "Immm", "property": "band gap", "method": {"name": "HSE06, without phonons or spin–orbit coupling", "program": "The DFT code, with its own PAW data", "known_error": "We have no test on such magnets, and in our tests on 44 magnetic insulators of 3d metals HSE06 missed the measured gap by 0.7 eV on average."}, "notes": ["The remaining notes are on the crystal's structure and ground state.", "r²SCAN leaves the 4f electron of trivalent Ce at the Fermi level, which can make an insulator a metal. A partly filled 4f shell has several states in r²SCAN, and a calculation can end in one that is up to 0.1 eV per atom above the lowest.", "r²SCAN+rVV10 can give a metal moments that are too large, or that the real one lacks, and can choose the wrong order."], "caution": "The crystal's structure or ground state is in some doubt; see the notes after the results.", "values": {"band_gap_eV": 0.82, "gap_type": null, "least_direct_gap_eV": null, "sizes_of_the_largest_moments_within_atomic_spheres_μB": {"Ce": 0.98}}, "structure": {"cell": {"a": 4.067, "b": 5.429, "c": 20.411}, "sites": [["K", "2a", 0, 0, 0], ["Ce", "4j", 0.5, 0, 0.3169], ["S", "4i", 0, 0, 0.2225], ["S", "8l", 0, 0.1915, 0.4022]], "relaxed_in": "r²SCAN+rVV10", "starting_structure": "a guess, made by putting other elements into another crystal's structure, and relaxing or resizing it with learned potentials"}, "ground_state": {"method": "r²SCAN+rVV10", "program": "dft", "energy_above_hull_meV_per_atom": 0, "band_gap_eV": 0.0, "magnetic_order": "ferromagnetic", "kind_of_order_is_decided_in_this_method": false}, "notes_on_the_results": {"notes": ["By itself the majority spin has a gap of 0.82 eV, and the minority spin one of 1.39.", "The band edges were sought over the whole zone, but the least direct gap wasn't.", "HSE06's state is the lowest that the DFT code found in a search among other orbitals, spin states and valences, in the ground state's cell and magnetic order.", "It lies 9.6 meV per atom below the state that HSE06 reaches without a search, which has no gap.", "Atoms of Ce whose moments are alike in size in r²SCAN+rVV10, at about 0.54 μB, have from 0.02 to 0.98 μB in it.", "Its electrons have less symmetry than the structure, which wasn't relaxed in that state.", "A distortion would probably widen the gap.", "The search can miss a lower state, and doesn't try orders of the charges or orbitals that need a larger cell.", "The gap is from a k-mesh of 64 points, and changes by under 1% on one of 242.", "The structure was relaxed as a metal's, since r²SCAN+rVV10 leaves it no gap.", "The remaining notes are on the crystal's structure and ground state.", "The magnetic order is undecided, since the lowest states are too close to rank with confidence."]}, "run_times": {"this_property": ["HSE06 single point (9 atoms, 64 k-points, spin-polarised): 82 s on 16 vCPUs (Intel Xeon).", "HSE06 search for a lower state of the electrons (9 atoms, 64 k-points, spin-polarised): 26 min on 16 vCPUs (Intel Xeon).", "HSE06 single point with a search for the band edges (9 atoms, 64 k-points, spin-polarised): 66 s on 16 vCPUs (Intel Xeon).", "HSE06 single point with a search for the band edges, on a denser k-mesh (9 atoms, 242 k-points, spin-polarised): 2.6 min on 16 vCPUs (Intel Xeon).", "Together these used 8.2 vCPU-hours."]}}